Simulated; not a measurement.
{"property": "migration barrier, by several methods", "host": "GaAs", "host_structure": "zinc-blende", "defect": "interstitial Mo", "charge": 0, "unpaired_electrons": 0, "definition": "The highest point of the lowest path that was found on which the guest can travel without end in at least one direction, counted from the defect's lowest form (a form is a relaxed local minimum), at a fixed charge and spin. As for diffusion in equilibrium, the path needn't pass through that form, though a guest that starts there has to get out of it first. The guest may take a host atom's site while that atom stays beside it (within 3.3 Å for the lowest form, unless the path has a lower one, and about 4.7 Å on the way, or 0.3 Å more in the larger cell). It leaves out the energy to form the defect, and any trapping at others. That path is r²SCAN's, for travel in all three dimensions. A rough first look in r²SCAN tried the charges +2, +1 and 0. This one was taken as the lowest of those over part of the gap. It needn't be the stable one at a given Fermi level.", "in_every_method": "The structures are r²SCAN's, in fixed supercells on the host's r²SCAN lattice, and the other methods' values are at those. A method shares the doubts of those that it builds on. There is no zero-point, thermal or spin–orbit term, and the two functionals have no added dispersion term. The values are for supercells with no spin polarisation, and a state with opposite moments on two parts of the defect can be lower.", "check_against_measurements": "The measured barriers were of guests and vacancies, mostly in silicon, all under 2.1 eV, and none of a halogen. RPA+ and CCSD(T) came no nearer than r²SCAN. The search can miss a lower form or path, which no later method would mend, and a measured barrier can include trapping or be along a harder direction.", "methods": [{"method": "r²SCAN", "program": "dft", "how": "Plane-wave PAW DFT, on the host's r²SCAN lattice, with the supercell fixed and all atoms free. Forms were relaxed from many starts and joined by climbing-image elastic bands, in r²SCAN at 420 eV, in 64 sites with 2×2×2 k-points. The search then went on from its low forms and hops in 216 sites with one mean-value k-point. In all it took 204 relaxations and 120 bands in r²SCAN. r²SCAN's barrier is from single points on the deciding structures, at 520 eV with 2×2×2 k-points. Those runs were made earlier, and aren't among the times below.", "known_error": "It missed 20 measured barriers in covalent semiconductors by 0.11 eV on average (at worst 0.75 too low).", "doubts": ["Some of these results are doubtful; see the notes after them."], "barrier_eV": 2.06, "notes_on_the_results": {"doubts": ["If the spin changes on the way, to 4 unpaired electrons, the barrier in r²SCAN could be as low as 1.26 eV. The crossing between the spins wasn't calculated.", "If the spin changes on the way, to 4 unpaired electrons, the barrier in HSE06 could be as low as 1.27 eV. The crossing between the spins wasn't calculated. That was in the earlier runs, in which HSE06 also relaxed the structures.", "If the spin changes on the way, to 2 unpaired electrons, the barrier in r²SCAN in the smaller cell could be as low as 1.69 eV. The crossing between the spins wasn't calculated."]}}, {"method": "HSE06", "program": "dft", "how": "r²SCAN's value, plus the change from r²SCAN to HSE06 in self-consistent single points, in 64 sites at 520 eV with 2×2×2 k-points.", "known_error": "It missed 20 measured barriers in covalent semiconductors by 0.14 eV on average (at worst 0.76 too low).", "barrier_eV": 2.16}, {"method": "RPA+ on r²SCAN's orbitals", "program": "dft", "how": "r²SCAN's value, plus the change from r²SCAN to exact exchange with random-phase correlation and a local short-range correction, evaluated once on r²SCAN's orbitals. That is for the whole cell of 64 sites at 500 eV, without the cores' correlation, at the one k-point (½, ½, 0).", "known_error": "It missed 19 measured barriers in covalent semiconductors by 0.11 eV on average (at worst 0.78 too low). Another k-point moved its change by up to 0.24 eV in a test with a small gap, and by 0.03 or less in four others.", "barrier_eV": 2.1, "each_run_with_its_scf": ["34.7 minutes on 32 vCPUs, with 26 GiB", "35.7 minutes on 32 vCPUs, with 26 GiB"]}, {"method": "RPA+ on HSE06's orbitals", "program": "dft", "how": "HSE06's value, plus the change from HSE06 to exact exchange with random-phase correlation and a local short-range correction, evaluated once on HSE06's orbitals. That is for the whole cell of 64 sites at 500 eV, without the cores' correlation, at the one k-point (½, ½, 0).", "known_error": "It missed 20 measured barriers in covalent semiconductors by 0.11 eV on average (at worst 0.77 too low). Other k-points moved its change by up to 0.05 eV in five hops in Si and Ge.", "barrier_eV": 2.13, "each_run_with_its_scf": ["41.1 minutes on 32 vCPUs, with 33 GiB", "42.2 minutes on 32 vCPUs, with 33 GiB"]}, {"method": "CCSD(T) embedded in RPA+", "program": "dft", "how": "The value in RPA+ on HSE06's orbitals, plus the change when coupled cluster with singles, doubles and perturbative triples replaces it for a region around the defect, in the same cell and at the same k-point. It keeps about 8 to 11 virtual natural orbitals for each occupied one, with an MP2 correction for more. The rest of the crystal stays in RPA+.", "known_error": "It missed 20 measured barriers in covalent semiconductors by 0.11 eV on average (at worst 0.73 too low). A larger region or more virtual orbitals moved it by up to 0.03 eV in five simple closed-shell hops.", "why_null": "It wasn't run, since a region of whole shells, with all the nearest neighbours of the atoms that change, would have over about 48 occupied orbitals, the limit that was set for these machines' memory.", "barrier_eV": null}], "structures": {"about": "r²SCAN's places in the smaller cell, in Å, of the atoms near the change, at the minimum and then at the saddle, where like atoms are paired by nearness. The saddle needn't lie beside the minimum, so the arrows needn't show a single hop, and an atom's periodic image may be nearer to the guest than the place that is shown.", "unit_cell_ang": [[5.667, 0.0, 0.0], [0.0, 5.667, 0.0], [0.0, 0.0, 5.667]], "supercell_ang": [[0.0, -11.334, 0.0], [-11.334, 0.0, 0.0], [0.0, 0.0, -11.334]], "atoms": ["Mo 0.00 0.00 0.00 → 0.31 0.93 0.93", "Ga -1.48 1.47 1.48 → -1.58 1.88 1.89", "As 0.00 2.86 0.00 → 0.14 3.08 -0.20", "As 0.00 0.00 2.86 → 0.14 -0.20 3.08", "Ga 1.48 1.47 -1.48 → 1.33 1.41 -1.60", "Ga 1.48 -1.48 1.48 → 1.33 -1.60 1.41", "Ga -1.48 -1.48 -1.48 → -1.35 -1.42 -1.42", "As 2.86 0.00 0.00 → 2.72 0.04 0.05", "As -2.86 0.00 0.00 → -2.52 0.08 0.08", "As 0.00 0.00 -2.86 → -0.02 -0.06 -2.97", "As 0.00 -2.86 0.00 → -0.02 -2.97 -0.06"]}, "run_times": ["r²SCAN single point, in the DFT code, 2 runs (65 atoms): 31 s each on 16 vCPUs (AMD EPYC).", "HSE06 single point, in the DFT code, 2 runs (65 atoms): 207 to 373 s each on 16 vCPUs (AMD EPYC).", "RPA+ single point on r²SCAN's orbitals, in the DFT code, 2 runs (65 atoms): 2,083 to 2,143 s each on 32 vCPUs (AMD EPYC).", "RPA+ single point on HSE06's orbitals, in the DFT code, 2 runs (65 atoms): 2,467 to 2,533 s each on 32 vCPUs (AMD EPYC)."]}